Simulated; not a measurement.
{"film": "amorphous In–Ga oxide (In:Ga = 1:1)", "defect": "an added H₂ molecule", "series": "H₂ molecules in amorphous In–Ga oxide (In:Ga = 1:1), from site to site", "method": "Plane-wave PAW DFT in our DFT code, at the one k-point (¼, ¼, ¼) and at the film's own fixed lattice. r²SCAN found the structures, with the middle of a smooth cutoff at 330 eV in the searches and then at 540 eV. HSE06, DD-PBE0 and HISS are single points at those structures, at 510 eV. DD-PBE0 has 1/ε∞ = 0.275 of exact exchange, by the film's calculated ε∞, and HISS is a double range-separated hybrid. An even number of electrons was relaxed without spin, and then tested for a lower magnetic state in r²SCAN, but in the hybrids only at saddles with a narrow gap. \"HSE06, relaxed\" is no single point, but has each structure converged again in HSE06. At each charge DFT relaxed starting structures about the site, and for a full shell that stayed there a learned potential proposed more. The lowest form at the site was taken, which needn't be the lowest in the cell. Where hops were searched, it then settled, step by step, into any lower minimum that it reaches with its electrons kept, either over less than 0.2 eV or, if that minimum is no hop away, by a way no higher than its lowest hop. Values are for the settled form unless they say otherwise. Only intact H₂ was searched, and a split pair may lie lower. Its turning is treated as a harmonic vibration, which is crude in a wide void. A hop moves an O or H by over 1.5 Å to another site, or changes what an H is bonded to. It keeps any trapped electrons at every minimum and saddle on its way, and in r²SCAN has a barrier back of at least 0.15 eV. Its barrier is r²SCAN's highest saddle over the start, with no zero-point energy or correction for images. Where it has several, those within 0.1 eV of that one were tested too, and some lower ones, as where its prefactor is large. Its rate adds the waiting time over any of them that lengthens the wait by a quarter or more in some method. An untested one may still be the slowest. A rate is along that one way, and counts no time in any minimum but the start. A hop's end may fall further. A single hop may be undone, so these aren't the activation energies of diffusion. Climbing-image nudged elastic bands (NEBs) ran towards the likeliest neighbouring minima. A saddle was sought at each hump, and any that converged was relaxed down both sides, until saddles, or NEBs with no hump, joined the two ends, or a few rounds had run. The lowest hops found are given, with each sort of end in turn. Rates are from harmonic transition-state theory with quantum modes and no thermal expansion, times Skodje and Truhlar's tunnelling factor for a parabolic barrier. A prefactor is one saddle's rate divided by exp(−barrier/kT), so it includes the zero-point energy, which the barrier leaves out. Every method's rate has r²SCAN's prefactor, in which any other mode within 15 cm⁻¹ of zero counts as 15. The modes are the whole cell's, at the lower cutoff. Structures and charges are r²SCAN's. In, Ga and Zn count as bonded to O within 2.65, 2.35 and 2.5 Å, and to H within 2.45, 2.2 and 2.25. A bond to O is broken or made if it passes that by 0.15 Å on both sides. Coordinates are in Å from the O, the vacant site, the H or the middle of two H.", "film's_making": "The film is modelled by 8 cubic, periodic and stoichiometric cells of 180 atoms, with no surface and no hydrogen of their own. A learned potential cooled each from a melt, at 10 K/ps from 1,900 to 700 K, at no pressure. r²SCAN relaxed the cells to zero pressure, though a cube keeps a shear stress of about 1 GPa, and aged them: it put a vacancy (neutral, and +2) or a proton at each O, or a hydride beside each metal atom, relaxed, undid that and relaxed again, and kept any form that was over 0.04 eV lower with no O–O or metal–metal bond. A wider search can still find lower ones. A sputtered or ALD film isn't made so, and its structure may differ.", "known_errors": "At 34 sites r²SCAN's search was repeated with twice the effort and another seed. Of their 50 lowest barriers, 37 stayed within 0.05 eV. The rest moved by a median of 24%, and three several-fold, mostly as the defect began in another form. At the full cutoff and with opposite finite differences, 12 hops' r²SCAN prefactors moved by 0.08 of a decade (root mean square; 20%), but the harmonic approximation itself wasn't tested. Converged again in cells eight times as large, in r²SCAN at the lower cutoff, 61 barriers moved by 0.10 eV (root mean square; 12% of their mean), and most where the defect rearranges the film widely. Nine more had saddles whose filled level lay over r²SCAN's conduction edge or within 0.3 eV of it, and at least four of those ionised. Even with their electrons kept at the defect, the nine fell by 25% on average (17% in HSE06 at those structures), and two by over 75%. At the same structures, 31 r²SCAN barriers differed in VASP by 0.05 eV (root mean square; 6%). Against the RPA at the same structures, 36 barriers of defects with H were on average 12% lower in r²SCAN, and 7 to 8% in HSE06 and DD-PBE0, while HISS's scattered by 12%. For 24 of bare vacancies, the root mean square difference was 5% in HSE06 and DD-PBE0, 10% in r²SCAN and 14% in HISS.", "lab_check": "We found no measured barrier or rate that is known to be this defect's, so these values are unchecked. Models of films' anneals and transistors' drift that were built on like calculations have missed their tests against measurements.", "cell": {"atoms": "In36 Ga36 O108", "side_Å": 13.14, "film's_density_g/cm³": 6.02}, "site": "cell 1, site 130, an O that was chosen beside its cell's widest void", "charges": [{"charge": "0", "start": {"hydrogen_is": "H₂", "hydrogen": [{"nearest_O_Å": 2.14, "other_H_Å": 0.749, "Bader_charge_e": 0.04}, {"nearest_O_Å": 2.406, "other_H_Å": 0.749, "Bader_charge_e": -0.06}]}, "search": "33 relaxations at neighbouring places, 34 NEBs and 43 saddles", "hops": [{"hop": "from H₂ to one H on metal and a hydroxyl", "saddles_on_the_way": 2, "at_the_highest": "a rearrangement on the way", "H_moves_Å": [0.77, 0.48], "film's_change": {"furthest_move": "In by 1.44 Å", "move_over_0.5_Å": "1 In and 4 O", "bonds_broken": "2 In–O", "bonds_made": "2 In–O and 1 Ga–O"}, "saddle": {"its_unstable_mode_moves_most": "In", "hydrogen": [{"nearest_O_Å": 1.005, "next_O_Å": 2.68, "between_those_O_Å": 3.06, "nearest_O's_metals": "Ga at 1.92 Å (5 O), In at 2.12 Å (5 O)", "other_H_Å": 1.365, "Bader_charge_e": 0.57}, {"nearest_O_Å": 2.326, "its_metals": "Ga at 1.79 Å (4 O), In at 2.20 Å (6 O)", "other_H_Å": 1.365, "Bader_charge_e": -0.51}], "moving_O's_metals": "Ga at 1.83 Å (4 O), In at 2.10 Å (6 O), In at 2.62 Å (6 O)", "atoms_within_3.5_Å_of_the_moving_O_xyz": "O 0.00 0.00 0.00; Ga -0.40 -0.79 1.60; In 0.90 1.89 -0.12; In -1.86 -1.48 -1.10; Ga 0.59 0.30 -2.56; O -1.95 -1.54 0.95; O -0.22 1.94 -1.98; O -0.11 -2.75 -0.93; O 2.21 0.90 -1.69; O 1.17 -1.54 2.22; Ga 1.70 -2.30 -0.84; O 2.45 1.30 1.22; O -0.97 -0.70 -2.86; O -0.95 -0.08 3.19; O 3.00 -1.48 0.17; O 1.48 -1.56 -2.57; O -0.04 3.09 1.61", "imaginary_wavenumber_cm⁻¹": 49}, "end": {"hydrogen_is": "one H on metal and a hydroxyl", "hydrogen": [{"nearest_O_Å": 1.004, "next_O_Å": 2.76, "between_those_O_Å": 2.96, "nearest_O's_metals": "Ga at 1.95 Å (5 O), In at 2.12 Å (5 O)", "other_H_Å": 1.36, "Bader_charge_e": 0.56}, {"nearest_O_Å": 2.354, "its_metals": "In at 1.81 Å (5 O)", "other_H_Å": 1.36, "Bader_charge_e": -0.46}]}, "end_over_the_start_eV": {"r²SCAN": 0.27, "HSE06": 0.16, "DD-PBE0": 0.16, "HISS": 0.19, "HSE06, relaxed": 0.15}, "barrier_eV": {"r²SCAN": 0.62, "HSE06": 0.52, "DD-PBE0": 0.52, "HISS": 0.56, "HSE06, relaxed": 0.5}, "barrier's_range_across_methods": {"eV": 0.11, "percent_of_their_mean": 20}, "zero-point_change_eV": 0.07, "other_saddles_that_slow_it": [{"over_r²SCAN's_highest_eV": {"r²SCAN": -0.03, "HSE06": 0.05, "DD-PBE0": 0.07, "HISS": 0.12}, "imaginary_wavenumber_cm⁻¹": 688, "zero-point_change_eV": -0.03, "prefactor_THz": {"100 °C": 12.0, "250 °C": 6.4, "400 °C": 4.3}}], "rates": {"100 °C": {"prefactor_THz": 1.2, "log10_of_the_rate_per_second": {"r²SCAN": 3.7, "HSE06": 4.8, "DD-PBE0": 4.7, "HISS": 3.8, "HSE06, relaxed": 5.1}, "range_in_decades": 1.3, "H's_rate_over_D's": 0.9}, "250 °C": {"prefactor_THz": 1.5, "log10_of_the_rate_per_second": {"r²SCAN": 6.2, "HSE06": 6.9, "DD-PBE0": 6.8, "HISS": 6.2, "HSE06, relaxed": 7.1}, "range_in_decades": 0.9, "H's_rate_over_D's": 1.1}, "400 °C": {"prefactor_THz": 1.6, "log10_of_the_rate_per_second": {"r²SCAN": 7.5, "HSE06": 8.0, "DD-PBE0": 7.9, "HISS": 7.4, "HSE06, relaxed": 8.2}, "range_in_decades": 0.7, "H's_rate_over_D's": 1.2}}, "notes": ["Its rates, and H's over D's (in r²SCAN), count the other saddle given too, while the barrier and the prefactor beside them are those of r²SCAN's highest alone. A height over it is from single points at both saddles, as the search left them, with spin tested only at a narrow gap. Relaxed HSE06 takes HSE06's."]}, {"hop": "from H₂ to one H on metal and a hydroxyl", "saddles_on_the_way": 2, "H_moves_Å": [1.32, 1.1], "film's_change": {"furthest_move": "O by 0.63 Å", "move_over_0.5_Å": "3 O", "bonds_broken": "1 In–O"}, "saddle": {"its_unstable_mode_moves_most": "H", "hydrogen": [{"nearest_O_Å": 1.004, "next_O_Å": 2.74, "between_those_O_Å": 3.03, "nearest_O's_metals": "Ga at 1.91 Å (5 O), In at 2.11 Å (5 O)", "other_H_Å": 1.459, "Bader_charge_e": 0.57}, {"nearest_O_Å": 2.42, "its_metals": "In at 2.03 Å (5 O)", "other_H_Å": 1.459, "Bader_charge_e": -0.51}], "atoms_within_3.5_Å_of_the_moving_H_xyz": "H 0.00 0.00 0.00; H -0.94 -1.07 0.31; In 1.56 1.26 -0.28; Ga -0.40 1.10 1.97; O 1.37 0.95 1.75; O -1.74 -1.68 0.39; O -0.03 2.47 -0.88; O -1.98 1.53 1.12; O 1.27 -1.01 -2.26; O -2.31 0.09 -1.97; In -2.07 2.08 -0.93; O -0.66 -0.53 2.98; In -0.45 -0.19 -3.07; O 3.20 -0.18 -0.24; O 1.55 -2.25 1.86; Ga -2.52 -1.85 -1.35; Ga 2.92 -1.65 0.82", "imaginary_wavenumber_cm⁻¹": 126}, "end": {"hydrogen_is": "one H on metal and a hydroxyl", "hydrogen": [{"nearest_O_Å": 0.99, "next_O_Å": 1.82, "between_those_O_Å": 2.7, "nearest_O's_metals": "Ga at 1.93 Å (5 O), In at 2.11 Å (5 O)", "other_H_Å": 2.982, "Bader_charge_e": 0.62}, {"nearest_O_Å": 2.57, "its_metals": "In at 1.98 Å (5 O), In at 2.00 Å (5 O)", "other_H_Å": 2.982, "Bader_charge_e": -0.5}]}, "end_over_the_start_eV": {"r²SCAN": 0.4, "HSE06": 0.37, "DD-PBE0": 0.39, "HISS": 0.51, "HSE06, relaxed": 0.35}, "barrier_eV": {"r²SCAN": 0.68, "HSE06": 0.59, "DD-PBE0": 0.6, "HISS": 0.65, "HSE06, relaxed": 0.58}, "barrier's_range_across_methods": {"eV": 0.1, "percent_of_their_mean": 16}, "zero-point_change_eV": 0.02, "other_saddles_that_slow_it": [{"over_r²SCAN's_highest_eV": {"r²SCAN": -0.1, "HSE06": -0.02, "DD-PBE0": 0.0, "HISS": 0.03}, "imaginary_wavenumber_cm⁻¹": 688, "zero-point_change_eV": -0.03, "prefactor_THz": {"100 °C": 12.0, "250 °C": 6.4, "400 °C": 4.3}}], "rates": {"100 °C": {"prefactor_THz": 8.2, "log10_of_the_rate_per_second": {"r²SCAN": 3.7, "HSE06": 4.8, "DD-PBE0": 4.7, "HISS": 3.7, "HSE06, relaxed": 4.9}, "range_in_decades": 1.2, "H's_rate_over_D's": 1.1}, "250 °C": {"prefactor_THz": 8.2, "log10_of_the_rate_per_second": {"r²SCAN": 6.3, "HSE06": 6.9, "DD-PBE0": 6.8, "HISS": 6.1, "HSE06, relaxed": 7.1}, "range_in_decades": 0.9, "H's_rate_over_D's": 1.3}, "400 °C": {"prefactor_THz": 7.6, "log10_of_the_rate_per_second": {"r²SCAN": 7.7, "HSE06": 8.1, "DD-PBE0": 8.0, "HISS": 7.4, "HSE06, relaxed": 8.2}, "range_in_decades": 0.7, "H's_rate_over_D's": 1.4}}, "notes": ["Its rates, and H's over D's (in r²SCAN), count the other saddle given too, while the barrier and the prefactor beside them are those of r²SCAN's highest alone. A height over it is from single points at both saddles, as the search left them, with spin tested only at a narrow gap. Relaxed HSE06 takes HSE06's."]}, {"hop": "H₂ moves to another place", "saddles_on_the_way": 1, "H_moves_Å": [4.5, 4.41], "film's_change": {"furthest_move": "O by 0.66 Å", "move_over_0.5_Å": "2 O", "bonds_broken": "1 Ga–O", "bonds_made": "1 In–O"}, "saddle": {"its_unstable_mode_moves_most": "H", "hydrogen": [{"nearest_O_Å": 1.846, "its_metals": "In at 2.18 Å (4 O), In at 2.24 Å (5 O)", "other_H_Å": 0.758, "Bader_charge_e": 0.0}, {"nearest_O_Å": 2.034, "its_metals": "In at 2.15 Å (4 O), In at 2.35 Å (5 O)", "other_H_Å": 0.758, "Bader_charge_e": -0.02}], "atoms_within_3.5_Å_of_the_moving_H_xyz": "H 0.00 0.00 0.00; H 0.27 -0.35 -0.62; O -0.98 1.44 0.60; In 1.87 -0.83 0.74; O 0.14 -1.23 1.87; In -1.64 0.85 -1.28; O 2.07 -0.99 -1.31; O -0.65 -0.43 -2.60; O -1.84 -1.95 -0.59; Ga -0.81 -2.58 0.93; Ga 0.08 2.99 0.51; In -1.23 1.01 2.62; O 1.57 2.59 -0.51; Ga 1.17 -0.64 -2.93; O 3.02 0.75 1.35", "imaginary_wavenumber_cm⁻¹": 148}, "end": {"hydrogen_is": "H₂", "hydrogen": [{"nearest_O_Å": 1.802, "its_metals": "In at 2.27 Å (5 O)", "other_H_Å": 0.762, "Bader_charge_e": 0.02}, {"nearest_O_Å": 2.015, "its_metals": "In at 2.24 Å (5 O), In at 2.35 Å (5 O)", "other_H_Å": 0.762, "Bader_charge_e": -0.07}]}, "end_over_the_start_eV": {"r²SCAN": 1.3, "HSE06": 1.26, "DD-PBE0": 1.27, "HISS": 1.32, "HSE06, relaxed": 1.25}, "barrier_eV": {"r²SCAN": 1.57, "HSE06": 1.52, "DD-PBE0": 1.52, "HISS": 1.55, "HSE06, relaxed": 1.51}, "barrier's_range_across_methods": {"eV": 0.06, "percent_of_their_mean": 4}, "zero-point_change_eV": 0.08, "rates": {"100 °C": {"prefactor_THz": 0.25, "log10_of_the_rate_per_second": {"r²SCAN": -9.8, "HSE06": -9.1, "DD-PBE0": -9.1, "HISS": -9.5, "HSE06, relaxed": -9.0}, "range_in_decades": 0.8, "H's_rate_over_D's": 0.8}, "250 °C": {"prefactor_THz": 0.39, "log10_of_the_rate_per_second": {"r²SCAN": -3.5, "HSE06": -3.0, "DD-PBE0": -3.1, "HISS": -3.3, "HSE06, relaxed": -3.0}, "range_in_decades": 0.6, "H's_rate_over_D's": 1.0}, "400 °C": {"prefactor_THz": 0.47, "log10_of_the_rate_per_second": {"r²SCAN": -0.1, "HSE06": 0.3, "DD-PBE0": 0.3, "HISS": 0.1, "HSE06, relaxed": 0.4}, "range_in_decades": 0.4, "H's_rate_over_D's": 1.1}}}]}], "note_on_the_runs": "A run of rough relaxations has up to four, with the time of all and the steps of the longest.", "run_times": ["rough r²SCAN relaxations of a search, in our DFT code, 9 runs (182 atoms): 117 to 641 s each on 8 vCPUs (AMD EPYC).", "rough r²SCAN bands, with their saddles and descents, in our DFT code, 34 runs (182 atoms): 132 to 2,680 s each on 8 vCPUs (AMD EPYC).", "r²SCAN saddle search and single point, in our DFT code, 3 runs (182 atoms): 325 to 353 s each on 8 vCPUs (AMD EPYC).", "single points in HSE06, DD-PBE0, HISS, with the search for lower states, in our DFT code, 6 runs (182 atoms): 44 to 57 s each on one H200.", "HSE06 saddle search and single point, in our DFT code, 3 runs (182 atoms): 32 to 39 s each on one H200.", "r²SCAN relaxation and single point, in our DFT code, 3 runs (182 atoms): 272 to 345 s each on 8 vCPUs (AMD EPYC).", "HSE06 relaxation and single point, in our DFT code, 3 runs (182 atoms): 25 to 33 s each on one H200.", "the whole cell's rough r²SCAN force constants, by finite differences, in our DFT code, 4 runs (182 atoms): 188 to 245 s each on one H200.", "the whole cell's rough r²SCAN force constants, by finite differences, in our DFT code (182 atoms): 263 s on one H100.", "single points in r²SCAN, HSE06, DD-PBE0, HISS, with the search for lower states, in our DFT code, 3 runs (182 atoms): 42 to 47 s each on one H100."]}